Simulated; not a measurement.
{"formula": "AcAsSe", "space_group": "P4/nmm", "property": "relaxed structure and formation energy", "method": {"name": "r²SCAN+rVV10", "program": "dft", "known_error": "On compounds with a large volume per atom in our tests, it missed measured formation enthalpies by 0.06 eV per atom and volumes by 1.7% on average."}, "notes": ["A learned potential took the relaxation's first steps, and DFT finished it. No distortion of lower symmetry was looked for, except any that an order of spins or orbitals brings, so the crystal may be unstable against one.", "The hull is built from a list of measured and predicted phases of these elements, in the same method. Most of those were relaxed by a learned potential and then loosely by DFT, which in a few left the potential's cell as it was.", "The formation energy is relative to fcc Ac, grey As and trigonal Se.", "Actinium has no stable isotope, so this crystal is radioactive."], "caution": "Some of these results are doubtful; see the notes after them.", "structure": {"origin_choice": 2, "cell": {"a": 4.191, "c": 9.419}, "sites": [["Ac", "2c", 0.25, 0.25, 0.2814], ["As", "2a", 0.75, 0.25, 0], ["Se", "2c", 0.25, 0.25, 0.6256]], "relaxed_in": "r²SCAN+rVV10", "before_relaxation": {"source": "a guess, made by putting other elements into another crystal's structure, and relaxing or resizing it with learned potentials", "space_group": "P4/nmm", "origin_choice": 2, "cell": {"a": 4.27, "c": 9.343}, "sites": [["Ac", "2c", 0.25, 0.25, 0.2829], ["As", "2a", 0.75, 0.25, 0], ["Se", "2c", 0.25, 0.25, 0.6319]]}}, "values": {"formation_energy_eV_per_atom": -1.719, "energy_above_hull_meV_per_atom": 89, "cohesive_energy_eV_per_atom": 4.92, "band_gap_eV": 0.0, "states_at_fermi_level_per_eV_per_atom": null, "unenhanced_sommerfeld_coefficient_mJ_per_K2_per_mol_of_atoms": null, "density_g_per_cm3": 7.65, "volume_Å3_per_atom": 27.57, "magnetic_order": "none", "formation_energy_with_spin_orbit_eV_per_atom": -1.717, "band_gap_with_spin_orbit_eV": 0.0, "states_at_fermi_level_with_spin_orbit_per_eV_per_atom": null, "dimensions_of_bonding": 3, "is_polar": false, "nearest_neighbours_Å": {"As–As": 2.96, "Ac–Se": 3.09}, "neighbours": {"Ac": "5 Se (4 at 3.09 and 1 at 3.24 Å) and 4 As at 3.38 Å", "As": "4 As at 2.96 Å and 4 Ac at 3.38 Å", "Se": "5 Ac (4 at 3.09 and 1 at 3.24 Å)"}, "lowest_mixture_of_other_formulas": [{"formula": "Ac2Se3", "space_group": "Pnma", "share_of_atoms": 0.556, "formation_energy_eV_per_atom": -2.384, "structure_is_by_analogy": true}, {"formula": "AcAs2", "space_group": "Cc", "share_of_atoms": 0.333, "formation_energy_eV_per_atom": -1.225, "structure_is_by_analogy": true}, {"formula": "As", "share_of_atoms": 0.111}], "energy_above_that_mixture_meV_per_atom": 14}, "notes_on_the_results": {"notes": ["Its filled and empty bands overlap or come close between the points of the k-mesh that was tried first. So its energy is from a series of denser meshes, the last two of which agree within 1 meV per atom.", "The values with spin–orbit coupling rest on a further run, with no atom moved. All the others leave it out. Its states at the Fermi level have no value with spin–orbit coupling, since the further runs, on their own k-points, don't agree well enough with the ground state.", "Its states at the Fermi level have no value, since they don't settle with the k-mesh.", "Through its 4 As and 5 Se, Ac shares faces with 4 Ac, edges with 8 Ac, and corners with 4 Ac.", "The crystal lies 89 meV per atom above another structure of this formula, one built by analogy with a form of CeAsSe, in space group Pnma. That structure has a formation energy of −1.808 eV per atom and 28.2 Å³ per atom, and is listed with 24 atoms in its primitive cell. On its own mesh of k-points, that structure's gap is 0.7 eV in r²SCAN+rVV10 (a full calculation, which looks between those k-points, may find it up to 1 eV narrower, or closed).", "The relaxed crystal is itself among the listed phases, one built by analogy with a form of TmAsSe.", "No moments survive from a start with parallel spins.", "It has no gap, as the valence and conduction bands overlap, by at least 0.19 eV.", "With spin–orbit coupling it has no gap, as the valence and conduction bands overlap by at least 0.17 eV. Without it there is none, as they overlap by at least 0.19 eV. The two overlaps come from different k-points, so a change in them needn't all be the coupling's.", "Its bands, in r²SCAN+rVV10, touch or overlap only slightly, and that functional can close a real gap."]}, "run_times": {"relaxation_and_ground_state": ["The learned potential PET-MAD, first guess at the structure, which DFT may not use (6 atoms): 8 s on 4 vCPUs (AMD EPYC).", "r²SCAN+rVV10 single point, 6 runs (6 atoms): from 11 s (72 k-points, light settings) to 2.4 min (1,440 k-points) on 4 vCPUs (Intel Xeon), summing to 4.5 min.", "r²SCAN+rVV10 relaxation, 2 runs (6 atoms): 2.0 min (216 k-points, 6 steps) and 3.0 min (576 k-points, 4 steps) on 4 vCPUs (Intel Xeon).", "r²SCAN+rVV10 single point with band energies, 8 runs (6 atoms): from 9 s (128 k-points, bands at 50 k-points) to 90 s (294 k-points, bands at 416 k-points) on 4 vCPUs, summing to 4.1 min.", "r²SCAN+rVV10 single point with band energies (6 atoms, 128 k-points, bands at 416 k-points): 10 s on 16 vCPUs (AMD EPYC).", "r²SCAN+rVV10 single point with density of states (6 atoms, 147 k-points, 1,176-point k-mesh for the density of states): 28 s on 4 vCPUs (Intel Xeon).", "r²SCAN+rVV10+SOC single point with density of states (6 atoms, 147 k-points, 1,176-point k-mesh for the density of states): 7.0 min on 4 vCPUs (Intel Xeon).", "r²SCAN+rVV10+SOC single point with band energies (6 atoms, 147 k-points, bands at 13 k-points): 86 s on 4 vCPUs (Intel Xeon).", "Together these used 93 vCPU-minutes."]}}